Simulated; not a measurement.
{"film": "amorphous In–Sn oxide (In:Sn = 1:1)", "defect": "one H in an oxygen vacancy", "series": "Single H atoms in oxygen vacancies in amorphous In–Sn oxide (In:Sn = 1:1), from site to site", "method": "Plane-wave PAW DFT in our DFT code, at the one k-point (¼, ¼, ¼) and at the film's own fixed lattice. r²SCAN found the structures, with the middle of a smooth cutoff at 330 eV in the searches and then at 540 eV. HSE06, DD-PBE0 and HISS are single points at those structures, at 510 eV. DD-PBE0 has 1/ε∞ = 0.252 of exact exchange, by the film's calculated ε∞, and HISS is a double range-separated hybrid. An even number of electrons was relaxed without spin, and then tested for a lower magnetic state in r²SCAN, but in the hybrids only at saddles with a narrow gap. \"HSE06, relaxed\" is no single point, but has each structure converged again in HSE06. At each charge DFT relaxed starting structures about the site, and for a full shell that stayed there a learned potential proposed more. The lowest form at the site was taken, which needn't be the lowest in the cell. Where hops were searched, it then settled, step by step, into any lower minimum that it reaches with its electrons kept, either over less than 0.2 eV or, if that minimum is no hop away, by a way no higher than its lowest hop. Values are for the settled form unless they say otherwise. Only forms with the H on metal were searched, and a hydroxyl beside trapped electrons may lie lower, as one did by 1.1 eV in r²SCAN in a cell of amorphous SnO₂. Further electrons count as the defect's if a metal within 4.2 Å of the H has a good share of them, so their trap may be a new bond beside it. Some starts at −1 moved metals, an O or the H by 1 to 3 Å to make room for one, and how fast such a form arises is unknown. The learned potential followed up only the first round of those starts, and only where that gave a new or lower form. A hop moves an O or H by over 1.5 Å to another site, or changes what an H is bonded to. It keeps any trapped electrons at every minimum and saddle on its way, and in r²SCAN has a barrier back of at least 0.15 eV. Its barrier is r²SCAN's highest saddle over the start, with no zero-point energy or correction for images. Where it has several, those within 0.1 eV of that one were tested too, and some lower ones, as where its prefactor is large. Its rate adds the waiting time over any of them that lengthens the wait by a quarter or more in some method. An untested one may still be the slowest. A rate is along that one way, and counts no time in any minimum but the start. A hop's end may fall further. A single hop may be undone, so these aren't the activation energies of diffusion. Climbing-image nudged elastic bands (NEBs) ran towards the likeliest neighbouring minima. A saddle was sought at each hump, and any that converged was relaxed down both sides, until saddles, or NEBs with no hump, joined the two ends, or a few rounds had run. The lowest hops found are given, with each sort of end in turn. Rates are from harmonic transition-state theory with quantum modes and no thermal expansion, times Skodje and Truhlar's tunnelling factor for a parabolic barrier. A prefactor is one saddle's rate divided by exp(−barrier/kT), so it includes the zero-point energy, which the barrier leaves out. Every method's rate has r²SCAN's prefactor, in which any other mode within 15 cm⁻¹ of zero counts as 15. The modes are the whole cell's, at the lower cutoff. Structures and charges are r²SCAN's. A metal counts as bonded to O and to H within 2.65 and 2.45 Å for In and 2.6 and 2.35 Å for Sn. A bond to O is broken or made if it passes that by 0.15 Å on both sides. Coordinates are in Å from the O, the vacant site, the H or the middle of two H.", "film's_making": "The film is modelled by 6 cubic and periodic cells of 154 atoms, with no surface and no hydrogen of their own. They're fully oxidised (In at +3, Sn at +4), so no cation dopes them, and they have no carriers. A learned potential cooled each from a melt, at 30 K/ps from 1,900 to 700 K, at no pressure. Its cations began mixed at random, and cells so small can't show whether they would separate. 1 more of this film's cells was dropped for beginning to crystallise. r²SCAN relaxed the cells to zero pressure, though a cube keeps a shear stress, mostly of 1 to 2 GPa, and aged them: it put a vacancy (neutral, and +2) or a proton at each O, or a hydride beside each metal atom, relaxed, undid that and relaxed again, and kept forms that were over 0.04 eV lower with no O–O or metal–metal bond. A wider search can still find lower ones. A sputtered or ALD film isn't made so, and its structure may differ.", "known_errors": "A random sample of defects was repeated, across some tens of amorphous oxides of In or Sn with various other cations. At the same structures, 55 r²SCAN barriers differed in VASP by 0.04 eV (root mean square; 5% of their mean). Against the RPA at the same structures, 227 barriers differed by 14% of their mean in r²SCAN, 8% in HSE06, 7% in DD-PBE0 and 18% in HISS (root mean squares). On average r²SCAN's were 7% lower, and HISS's 7% higher. The following tests are of the same methods in amorphous In–Ga–Zn oxides, and not in this film. At 34 sites r²SCAN's search was repeated with twice the effort and another seed. Of their 50 lowest barriers, 37 stayed within 0.05 eV. The rest moved by a median of 24%, and three several-fold, mostly as the defect began in another form. At the full cutoff and with opposite finite differences, 12 hops' r²SCAN prefactors moved by 0.08 of a decade (root mean square; 20%), but the harmonic approximation itself wasn't tested. Converged again in cells eight times as large, in r²SCAN at the lower cutoff, 61 barriers moved by 0.10 eV (root mean square; 12% of their mean), and most where the defect rearranges the film widely. Nine more had saddles whose filled level lay over r²SCAN's conduction edge or within 0.3 eV of it, and at least four of those ionised. Even with their electrons kept at the defect, the nine fell by 25% on average (17% in HSE06 at those structures), and two by over 75%.", "lab_check": "Nothing that this method gives for defects in this film has been checked against measurements. Against six measured amorphous oxides with Sn or Mg, HSE06's gaps were on average 31% too narrow, and HISS's and DD-PBE0's 12 and 15% off (root mean squares). What follows is of the same method in oxides of In, Ga and Zn alone. We found no measured barrier or rate that is known to be this defect's, so these values are unchecked. Models of films' anneals and transistors' drift that were built on like calculations have missed their tests against measurements.", "cell": {"atoms": "In28 Sn28 O98", "side_Å": 12.61, "film's_density_g/cm³": 6.7}, "site": "cell 3, site 137 (In2Sn2), an O that was chosen at random, apart from its cell's others", "charges": [{"charge": "+1", "start": {"vacant_O_site_in_the_perfect_film": {"its_metals_(and_how_many_O_each_has)": "Sn at 2.09 Å (6 O), In at 2.14 Å (6 O), Sn at 2.27 Å (6 O), In at 2.34 Å (5 O)", "Bader_charge_e": -1.31, "electron's_potential_energy_over_the_mean_at_O_eV": -0.14}, "hydrogen_is": "H on metal", "hydrogen": [{"nearest_O_Å": 2.734, "its_metals": "Sn at 1.88 Å (5 O), In at 2.01 Å (5 O)", "Bader_charge_e": -0.46}]}, "search": "36 relaxations at neighbouring places, 29 NEBs and 32 saddles", "hops": [{"hop": "from H on metal to a hydroxyl", "saddles_on_the_way": 1, "H_moves_Å": [2.97], "film's_change": {"furthest_move": "O by 0.95 Å", "move_over_0.5_Å": "2 O", "bonds_broken": "1 Sn–O"}, "saddle": {"its_unstable_mode_moves_most": "H", "hydrogen": [{"nearest_O_Å": 1.499, "its_metals": "Sn at 1.97 Å (5 O)", "Bader_charge_e": -0.1}], "atoms_within_3.5_Å_of_the_moving_H_xyz": "H 0.00 0.00 0.00; O 0.82 0.92 -0.85; Sn -0.67 -1.84 0.20; In -1.14 0.39 2.16; Sn 0.46 2.52 0.23; O 0.43 -2.12 -1.52; O 2.66 -0.91 0.23; In -2.70 0.65 -0.89; O -1.45 2.48 -0.60; O -2.48 -1.43 -0.87; O 0.66 -2.63 1.53; Sn 2.92 0.86 -0.66; O 0.66 -0.33 3.09; O -0.35 2.47 2.02; O -1.97 -1.62 2.03; O 2.35 2.04 1.02; O -2.94 0.82 1.23; In 2.27 -1.31 2.23", "imaginary_wavenumber_cm⁻¹": 1122}, "end": {"hydrogen_is": "a hydroxyl", "hydrogen": [{"nearest_O_Å": 0.987, "next_O_Å": 1.78, "between_those_O_Å": 2.68, "nearest_O's_metals": "Sn at 2.03 Å (5 O), Sn at 2.15 Å (6 O)", "Bader_charge_e": 0.64}], "trapped_electrons": {"of_the_highest_filled_level": "Sn with 5 O has 21% (and gains 0.72 e), In with 5 O has 11% (and gains 0.28 e)", "closest_of_those_metals": "Sn–In at 2.86 Å, against 3.12 in the perfect film"}}, "end_over_the_start_eV": {"r²SCAN": -0.48, "HSE06": -0.5, "DD-PBE0": -0.48, "HISS": -0.27, "HSE06, relaxed": -0.54}, "barrier_eV": {"r²SCAN": 0.85, "HSE06": 0.88, "DD-PBE0": 0.9, "HISS": 1.07, "HSE06, relaxed": 0.89}, "barrier's_range_across_methods": {"eV": 0.23, "percent_of_their_mean": 25}, "zero-point_change_eV": -0.09, "rates": {"100 °C": {"prefactor_THz": 220.0, "log10_of_the_rate_per_second": {"r²SCAN": 2.9, "HSE06": 2.5, "DD-PBE0": 2.2, "HISS": -0.2, "HSE06, relaxed": 2.4}, "range_in_decades": 3.1, "H's_rate_over_D's": 3.1}, "250 °C": {"prefactor_THz": 85.0, "log10_of_the_rate_per_second": {"r²SCAN": 5.8, "HSE06": 5.5, "DD-PBE0": 5.3, "HISS": 3.6, "HSE06, relaxed": 5.4}, "range_in_decades": 2.2, "H's_rate_over_D's": 2.0}, "400 °C": {"prefactor_THz": 58.0, "log10_of_the_rate_per_second": {"r²SCAN": 7.4, "HSE06": 7.2, "DD-PBE0": 7.1, "HISS": 5.7, "HSE06, relaxed": 7.1}, "range_in_decades": 1.7, "H's_rate_over_D's": 1.7}}}, {"hop": "from H on metal to a hydroxyl", "saddles_on_the_way": 1, "H_moves_Å": [1.72], "film's_change": {"furthest_move": "In by 0.25 Å"}, "saddle": {"its_unstable_mode_moves_most": "H", "hydrogen": [{"nearest_O_Å": 1.461, "its_metals": "Sn at 2.02 Å (5 O)", "Bader_charge_e": -0.03}], "atoms_within_3.5_Å_of_the_moving_H_xyz": "H 0.00 0.00 0.00; O 1.43 -0.24 -0.21; Sn -1.35 -1.50 -0.10; O -0.32 -1.75 -1.86; In -1.67 0.74 1.82; O 0.06 -2.30 1.19; In 1.64 -0.96 1.84; O 0.08 -0.03 2.81; Sn 2.32 1.40 -1.09; Sn -0.28 2.92 -0.10; O 1.62 2.38 0.63; O 0.48 2.29 -1.81; In 1.82 -1.75 -1.76; O -2.58 -1.30 1.73; O -0.90 2.82 1.77", "imaginary_wavenumber_cm⁻¹": 1319}, "end": {"hydrogen_is": "a hydroxyl", "hydrogen": [{"nearest_O_Å": 0.981, "next_O_Å": 2.5, "between_those_O_Å": 2.91, "nearest_O's_metals": "Sn at 2.13 Å (6 O), In at 2.22 Å (6 O), In at 2.29 Å (5 O)", "Bader_charge_e": 0.53}], "trapped_electrons": {"of_the_highest_filled_level": "Sn with 5 O has 15% (and gains 0.69 e), In with 5 O has 11% (and gains 0.33 e)", "closest_of_those_metals": "Sn–In at 2.86 Å, against 3.12 in the perfect film"}}, "end_over_the_start_eV": {"r²SCAN": 0.18, "HSE06": 0.14, "DD-PBE0": 0.16, "HISS": 0.36, "HSE06, relaxed": 0.14}, "barrier_eV": {"r²SCAN": 1.03, "HSE06": 1.11, "DD-PBE0": 1.12, "HISS": 1.37, "HSE06, relaxed": 1.1}, "barrier's_range_across_methods": {"eV": 0.34, "percent_of_their_mean": 29}, "zero-point_change_eV": -0.08, "rates": {"100 °C": {"prefactor_THz": 810.0, "log10_of_the_rate_per_second": {"r²SCAN": 0.9, "HSE06": 0.0, "DD-PBE0": -0.2, "HISS": -3.6, "HSE06, relaxed": 0.0}, "range_in_decades": 4.5, "H's_rate_over_D's": 4.2}, "250 °C": {"prefactor_THz": 230.0, "log10_of_the_rate_per_second": {"r²SCAN": 4.4, "HSE06": 3.7, "DD-PBE0": 3.6, "HISS": 1.2, "HSE06, relaxed": 3.7}, "range_in_decades": 3.2, "H's_rate_over_D's": 2.2}, "400 °C": {"prefactor_THz": 150.0, "log10_of_the_rate_per_second": {"r²SCAN": 6.4, "HSE06": 5.9, "DD-PBE0": 5.8, "HISS": 3.9, "HSE06, relaxed": 5.9}, "range_in_decades": 2.5, "H's_rate_over_D's": 1.8}}}, {"hop": "from H on metal to a hydroxyl", "saddles_on_the_way": 2, "H_moves_Å": [2.79], "film's_change": {"furthest_move": "O by 0.89 Å", "move_over_0.5_Å": "2 O", "bonds_broken": "1 In–O", "bonds_made": "1 Sn–O"}, "saddle": {"its_unstable_mode_moves_most": "H", "hydrogen": [{"nearest_O_Å": 1.396, "next_O_Å": 2.59, "between_those_O_Å": 3.27, "nearest_O's_metals": "Sn at 2.02 Å (5 O), Sn at 2.06 Å (5 O)", "its_metals": "In at 1.89 Å (4 O), Sn at 2.21 Å (5 O)", "Bader_charge_e": -0.01}], "atoms_within_3.5_Å_of_the_moving_H_xyz": "H 0.00 0.00 0.00; O -0.34 1.23 -0.57; In 0.09 -0.91 1.65; Sn 1.63 1.49 -0.06; O -2.09 -0.81 1.29; In -2.47 -0.91 -0.78; O 2.23 0.80 -1.82; O 1.14 2.13 1.76; O -1.41 -2.67 -1.14; Sn 0.39 -3.24 -0.19; Sn -1.45 2.91 -0.65; O -0.60 -2.95 1.59", "imaginary_wavenumber_cm⁻¹": 1192}, "end": {"hydrogen_is": "a hydroxyl", "hydrogen": [{"nearest_O_Å": 1.056, "next_O_Å": 1.42, "between_those_O_Å": 2.47, "nearest_O's_metals": "Sn at 2.05 Å (5 O), Sn at 2.07 Å (5 O)", "Bader_charge_e": 0.63}], "trapped_electrons": {"of_the_highest_filled_level": "In with 4 O has 16% (and gains 0.53 e), Sn with 5 O has 16% (and gains 0.59 e)", "closest_of_those_metals": "In–Sn at 2.76 Å, against 3.12 in the perfect film"}}, "end_over_the_start_eV": {"r²SCAN": -0.61, "HSE06": -0.73, "DD-PBE0": -0.71, "HISS": -0.67}, "barrier_eV": {"r²SCAN": 1.34, "HSE06": 1.32, "DD-PBE0": 1.34, "HISS": 1.49, "HSE06, relaxed": 1.31}, "barrier's_range_across_methods": {"eV": 0.18, "percent_of_their_mean": 13}, "zero-point_change_eV": -0.05, "rates": {"100 °C": {"prefactor_THz": 42.0, "log10_of_the_rate_per_second": {"r²SCAN": -4.5, "HSE06": -4.3, "DD-PBE0": -4.5, "HISS": -6.5, "HSE06, relaxed": -4.1}, "range_in_decades": 2.4, "H's_rate_over_D's": 3.4}, "250 °C": {"prefactor_THz": 17.0, "log10_of_the_rate_per_second": {"r²SCAN": 0.3, "HSE06": 0.5, "DD-PBE0": 0.3, "HISS": -1.1, "HSE06, relaxed": 0.6}, "range_in_decades": 1.7, "H's_rate_over_D's": 2.1}, "400 °C": {"prefactor_THz": 13.0, "log10_of_the_rate_per_second": {"r²SCAN": 3.1, "HSE06": 3.2, "DD-PBE0": 3.1, "HISS": 2.0, "HSE06, relaxed": 3.3}, "range_in_decades": 1.3, "H's_rate_over_D's": 1.8}}, "notes": ["At the end, relaxing in HSE06 led to another structure, with a move of 0.5 Å, so that has no value."]}]}], "note_on_the_runs": "A run of rough relaxations has up to four, with the time of all and the steps of the longest.", "run_times": ["rough r²SCAN relaxations of a search, in our DFT code, 9 runs (154 atoms): 494 to 1,255 s each on 4 vCPUs (AMD EPYC, Intel Xeon).", "rough r²SCAN bands, with their saddles and descents, in our DFT code, 29 runs (154 atoms): 200 to 4,031 s each on 4 vCPUs (AMD EPYC, AMD EPYC 9755, Intel Xeon).", "r²SCAN saddle search and single point, in our DFT code, 3 runs (154 atoms): 196 to 286 s each on 8 vCPUs (AMD EPYC, Intel Xeon).", "single points in HSE06, DD-PBE0, HISS, with the search for lower states, in our DFT code, 6 runs (154 atoms): 637 to 884 s each on 16 vCPUs (AMD EPYC).", "HSE06 saddle search and single point, in our DFT code, 3 runs (154 atoms): 747 to 1,254 s each on 16 vCPUs (AMD EPYC, Intel Xeon).", "r²SCAN relaxation and single point, in our DFT code, 3 runs (154 atoms): 189 to 578 s each on 8 vCPUs (AMD EPYC, Intel Xeon).", "HSE06 relaxation and single point, in our DFT code, 3 runs (154 atoms): 408 to 991 s each on 16 vCPUs (AMD EPYC).", "the whole cell's rough r²SCAN force constants, by finite differences, in our DFT code, 4 runs (154 atoms): 2,495 to 8,277 s each on 16 vCPUs (AMD EPYC, Intel Xeon)."]}